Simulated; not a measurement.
{"reaction": "Ti(N(CH3)2)2Cl2 + SiH2Cl2 → Ti(N(CH3)2)Cl3 + SiH2ClN(CH3)2", "what": "Exchange of ligands in the gas: N(CH3)2 on Ti changes places with Cl on the Si of SiH2Cl2.", "about": "One reaction of two uncharged molecules in the gas. The first is a precursor for atomic layer or chemical vapour deposition, a fragment of one or the product of its earlier exchanges, and the other a co-reactant, etchant, by-product or radical that it may meet. Such reactions run where doses overlap, and are only analogues of those on a surface. The reaction was listed by rule, so the same pair may react faster in another way, and its molecules may never have been made. Each is taken as a monomer, though some, such as BH3 and many of Al's, dimerise. Formulas show which atoms are joined, and no multiple bonds.", "method": {"program": "PySCF 2.15.1, in Gaussian basis sets with density fitting. Elements beyond Kr have scalar-relativistic core potentials, and lighter ones no relativity.", "search": "The learned potential OrbMol-v2 searched each molecule's shapes, conformers and spins. It sought the path from random guesses with the bonds half made, and by drawing the free molecules together, and followed each saddle down on both sides. Isomers of one complex are taken to interconvert freely.", "structures": "The lowest few forms of each molecule and the lowest path's saddles were relaxed in ωB97X-D3(BJ), in def2-TZVP with def2-SVP on C and H. So were that path's intermediates, and the reactants' complex and the deepest one where the potential binds them by over 34 kJ/mol, in one whole spin. That functional also gave the harmonic vibrations (by finite differences), the dipoles, the Mayer bond orders and the Hirshfeld charges, whose free atoms are spherical, spin-restricted Hartree–Fock ones.", "energies": "Single points on those structures in def2-TZVPD, with no counterpoise correction. ωB97M-V is the main method, and each molecule has the spin that is lowest in it. Open shells are unrestricted, and so is a singlet saddle, pair's complex or molecule with a partly filled d shell, where ωB97X-D3(BJ) finds that lower. Those states were tested for stability only in that functional, from which the others start. The d⁰ molecules of Cr, Ru and Os were tested too, unless a doubt says otherwise, but are taken as open shells only where all four functionals prefer that by 8 kJ/mol or more, since exact exchange favours it. Other singlet molecules are restricted and untested. r²SCAN has no exact exchange, and usually puts barriers too low. Spin–orbit coupling is left out, but for the levels of free O, OH and halogen atoms, which are from separate first-order PBE0 runs in our DFT code.", "CCSD(T)": "On restricted Hartree–Fock orbitals with a frozen core, in def2-TZVPP, plus MP2's change on going to def2-QZVPP. It isn't extrapolated to a complete basis. Transition metals' outer s and p shells, and the d shells of Ga to Br and In to I, are correlated in these valence bases with no counterpoise correction, which overbinds their saddles and complexes (by up to 26 kJ/mol, or 39%, in a few tests in MP2).", "thermal_terms": "Ideal gases at 1 bar, of rigid rotors with unscaled harmonic vibrations, each in one conformer. The entropy of modes under about 100 cm⁻¹ is damped by Grimme's formula. All the methods share these terms.", "rates": "Transition-state theory from the free reactants over each saddle, with Eckart's tunnelling. That is in series with their meeting, as hard spheres 5 Å across, and with the products' parting, by detailed balance with such a meeting (or for a single product, with its falling apart at kT/h). They're forward rates, in the limit of high pressure, with any complex in a steady state. An error of 10 kJ/mol changes one eightfold at 300 °C. The shared entropies' error can be tenfold too, and isn't in the spread."}, "known_errors": ["Against measurements on small molecules, ωB97M-V missed three of our five marks. Its reaction enthalpies are off by 7 kJ/mol on average (8%) in 27 cases with no transition metal, which passed, and by 20 (24%) in 14 with one, which missed. Its 16 rates of abstraction are off threefold on average, which passed. Its 12 other rates are off twentyfold, and their changes between like cases by 106%, which missed. The worst are its only two of transition metals: Ti(NMe2)4 with NH3 is ten million times too slow, for no known reason, and Fe(CO)4 with H2, which changes spin, 20,000 times too fast. Its 20 activation energies are off by 7 kJ/mol (42%), which missed. In that order CCSD(T), which lacks that Ti case, is off by 6%, 16%, elevenfold, eightfold and 21%. Four more cases have no calculated rate. Nearly all the rates are of silanes and germanes, and none is of Mo, W, Ru, Rh or Ir, nor of an exchange between centres, a silylation, an addition to an oxo or a transfer of O.", "In 47 random cases with a rate, most of them small, a separate search from other random starts gave one over ten times higher in 1 (2%), by 300,000 times, and over ten times lower in 2.", "DFT refines only the potential's lowest saddle for a stage, unless that fails. "], "molecules": {"Ti(N(CH3)2)2Cl2": {"spin": "singlet", "reacting_bonds": ["Ti–N 1.84 Å, order 1.15"], "dipole_D": 4.69, "symmetry_number": 1}, "SiH2Cl2": {"spin": "singlet", "reacting_bonds": ["Si–Cl 2.04 Å, order 1.18"], "charges_e": ["Si +0.35"], "dipole_D": 1.23, "symmetry_number": 2}, "Ti(N(CH3)2)Cl3": {"spin": "singlet", "reacting_bonds": ["Ti–Cl 2.20 Å, order 1.08"], "dipole_D": 4.41, "symmetry_number": 1}, "SiH2ClN(CH3)2": {"spin": "singlet", "reacting_bonds": ["Si–N 1.70 Å, order 1.21"], "charges_e": ["Si +0.36"], "dipole_D": 2.21, "symmetry_number": 1}}, "reaction_enthalpy_at_298_K_kJ_mol": {"ωB97M-V": -27.7, "PW6B95-D3(BJ)": -28.7, "PBE0-D3(BJ)": -27.5, "r²SCAN-D4": -28.4, "CCSD(T)": -22.9, "range": "5.8 kJ/mol, 21% of their mean size", "signs": "agree"}, "of_which_zero_point_kJ_mol": 2.1, "reaction_entropy_at_298_K_J_mol_K": 2.9, "ωB97M-V_reaction_free_energy_at_1_bar_kJ_mol": {"100 °C": -28.8, "200 °C": -29.0, "300 °C": -29.1, "400 °C": -29.2}, "paths": [{"whole_spin": "singlet", "tries": 288, "path": "The lowest found. A lower one may exist.", "stages": [{"saddle_between": "the reactants' complex and an intermediate with both the old and the new bonds, by descents in DFT", "imaginary_mode_cm-1": "86i", "enthalpy_over_the_free_reactants_at_298_K_kJ_mol": {"ωB97M-V": 11.2, "PW6B95-D3(BJ)": 7.9, "PBE0-D3(BJ)": 9.2, "r²SCAN-D4": 14.8, "range": "6.9 kJ/mol, 64% of their mean size", "signs": "agree"}, "of_which_zero_point_kJ_mol": 5.0, "entropy_at_298_K_J_mol_K": -196.8, "parting": ["Ti–N 1.91 Å, order 0.92", "Si–Cl 2.07 Å, order 1.05"], "forming": ["Ti–Cl 2.97 Å, order 0.21", "Si–N 2.56 Å, order 0.17"], "charge_on_the_first_reactants_atoms_e": 0.01, "structure_Å": "Ti 0.00 0.00 0.00; C 2.25 1.16 -1.18; H 3.17 1.05 -1.78; H 2.50 1.76 -0.28; H 1.51 1.71 -1.77; N 1.73 -0.16 -0.80; C 2.72 -0.96 -0.09; H 3.17 -0.40 0.74; H 2.26 -1.87 0.32; H 3.52 -1.28 -0.78; C -0.63 -2.90 -0.03; H -1.39 -3.35 -0.69; H 0.34 -2.96 -0.54; H -0.57 -3.50 0.89; N -0.97 -1.53 0.27; C -2.21 -1.35 1.01; H -2.39 -0.28 1.22; H -2.16 -1.88 1.98; H -3.07 -1.73 0.43; Cl -1.26 1.76 -0.54; Cl 0.66 0.51 2.07; Cl 1.32 -2.41 -4.83; Si 1.41 -1.39 -3.03; H 2.46 -0.40 -3.27; H 1.66 -2.48 -2.07; Cl -0.49 -0.59 -2.87"}, {"saddle_between": "an intermediate with both the old and the new bonds and the products' complex, by descents on the potential, whose saddle is like this one", "imaginary_mode_cm-1": "101i", "enthalpy_over_the_free_reactants_at_298_K_kJ_mol": {"ωB97M-V": 12.5, "PW6B95-D3(BJ)": 5.9, "PBE0-D3(BJ)": 11.3, "r²SCAN-D4": 20.0, "range": "14.1 kJ/mol, 113% of their mean size", "signs": "agree"}, "of_which_zero_point_kJ_mol": 11.4, "entropy_at_298_K_J_mol_K": -223.1, "parting": ["Ti–N 2.13 Å, order 0.55", "Si–Cl 2.35 Å, order 0.59"], "forming": ["Ti–Cl 2.45 Å, order 0.64", "Si–N 1.90 Å, order 0.70"], "charge_on_the_first_reactants_atoms_e": 0.13, "structure_Å": "Ti 0.00 0.00 0.00; C 1.91 1.05 -2.22; H 2.00 1.41 -3.26; H 2.37 0.06 -2.17; H 2.44 1.73 -1.55; N 0.48 0.98 -1.83; C -0.02 2.37 -1.76; H 0.50 2.91 -0.95; H -1.10 2.40 -1.57; H 0.17 2.89 -2.71; C -0.61 -2.77 -0.17; H -1.59 -2.33 0.03; H -0.32 -3.40 0.69; H -0.69 -3.39 -1.07; N 0.40 -1.73 -0.37; C 1.72 -2.26 -0.69; H 1.71 -2.75 -1.68; H 2.47 -1.46 -0.68; H 2.01 -3.01 0.07; Cl 1.84 0.86 0.93; Cl -1.31 0.12 1.80; Cl -2.06 0.10 -1.32; Si -0.47 -0.12 -3.05; H -1.02 0.89 -3.98; H 0.81 -0.70 -3.53; Cl -1.50 -1.91 -3.53"}], "lowest_complexes_found": [{"what": "the products' complex", "enthalpy_over_the_free_reactants_at_298_K_kJ_mol": {"ωB97M-V": -60.1, "PW6B95-D3(BJ)": -62.5, "PBE0-D3(BJ)": -54.7, "r²SCAN-D4": -50.6, "range": "11.9 kJ/mol, 21% of their mean size", "signs": "agree"}, "entropy_at_298_K_J_mol_K": -203.8, "parting": ["Ti–N 2.45 Å, order 0.27", "Si–Cl 3.65 Å, order 0.00"], "forming": ["Ti–Cl 2.23 Å, order 1.04", "Si–N 1.78 Å, order 0.91"], "charge_on_the_first_reactants_atoms_e": 0.1}, {"what": "an intermediate with both the old and the new bonds", "enthalpy_over_the_free_reactants_at_298_K_kJ_mol": {"ωB97M-V": -0.9, "PW6B95-D3(BJ)": -6.0, "PBE0-D3(BJ)": -2.9, "r²SCAN-D4": 5.2, "range": "11.2 kJ/mol, of values near zero", "signs": "differ"}, "entropy_at_298_K_J_mol_K": -203.7, "parting": ["Ti–N 2.05 Å, order 0.65", "Si–Cl 2.16 Å, order 0.82"], "forming": ["Ti–Cl 2.58 Å, order 0.48", "Si–N 2.00 Å, order 0.59"], "charge_on_the_first_reactants_atoms_e": 0.13}]}], "rates": {"°C": [100, 200, 300, 400], "log10_rate_constant_cm3_per_molecule_and_s": {"ωB97M-V": [-19.8, -19.2, -18.7, -18.4], "PW6B95-D3(BJ)": [-18.9, -18.5, -18.2, -17.9], "PBE0-D3(BJ)": [-19.6, -19.0, -18.6, -18.3], "r²SCAN-D4": [-20.8, -20.0, -19.4, -19.0], "range": [1.9, 1.5, 1.2, 1.1]}, "ωB97M-V_log10_chance_per_collision": [-10.2, -9.7, -9.3, -9.0], "ωB97M-V_limited_at_300_°C_by": "a saddle", "ωB97M-V_tunnelling_factor_at_the_highest_saddle": [1.0, 1.0, 1.0, 1.0]}, "doubts": ["Some of these results are doubtful; see the notes after them."], "notes_on_the_results": {"doubts": ["DFT didn't confirm the potential's lowest saddle for a stage of the singlet path, so the one given is from its next, which was up to 39 kJ/mol higher."]}, "run_times": ["search over shapes, conformers and spins, with the learned potential OrbMol-v2, 4 runs (5 to 21 atoms): 13 to 84 s each on 4 vCPUs (AMD EPYC, Intel Xeon).", "ωB97X-D3(BJ) relaxations and vibrations, and single points in four functionals, in PySCF, 3 runs (13 to 21 atoms): 227 to 2,539 s each on 8 vCPUs (AMD EPYC, Intel Xeon).", "ωB97X-D3(BJ) relaxations and vibrations, and single points in four functionals, in PySCF (5 atoms): 66 s on 4 vCPUs (AMD EPYC).", "search for a reaction's path, with the learned potential OrbMol-v2, 2 runs (26 atoms): 830 to 1,675 s each on 16 vCPUs (Intel Xeon).", "ωB97X-D3(BJ) saddle search and vibrations, and single points in four functionals, in PySCF, 2 runs (26 atoms): 3,996 to 11,952 s each on 16 vCPUs (AMD EPYC).", "ωB97X-D3(BJ) descents from a saddle, in PySCF (26 atoms): 4,067 s on 16 vCPUs (AMD EPYC).", "ωB97X-D3(BJ) relaxation of a complex, its vibrations, and single points in four functionals, in PySCF, 2 runs (26 atoms): 4,393 to 5,357 s each on 16 vCPUs (AMD EPYC).", "CCSD(T) in a triple-zeta basis, and MP2 in that and a quadruple-zeta one, in PySCF (21 atoms): 10,412 s on 32 vCPUs (AMD EPYC).", "CCSD(T) in a triple-zeta basis, and MP2 in that and a quadruple-zeta one, in PySCF (5 atoms): 63 s on 4 vCPUs (AMD EPYC).", "CCSD(T) in a triple-zeta basis, and MP2 in that and a quadruple-zeta one, in PySCF (13 atoms): 3,004 s on 16 vCPUs (AMD EPYC).", "CCSD(T) in a triple-zeta basis, and MP2 in that and a quadruple-zeta one, in PySCF (13 atoms): 1,126 s on 8 vCPUs (AMD EPYC)."]}